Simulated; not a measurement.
{"material": "F-43m CdSe(110) on Pbcm PbO(100)", "family": "junctions of semiconductors and insulators", "design": {"substrate": "PbO", "film": "CdSe F-43m", "fit": 1}, "method": "One abrupt interface between two stoichiometric slabs in vacuum, at 0 K, with the film strained to the substrate. Indices are on the axes of each space group's standard setting. Each crystal was relaxed beforehand in r²SCAN+rVV10 in VASP. The learned potential PET-MAD ranked its faces and endings, and with D3 chose the arrangement, and but for magnetic metals and some other magnets set the film's thinning and inner displacements and each slab's far face, which DFT holds as they are. r²SCAN+rVV10 in our DFT code (PAW, 480 eV, dipole correction) relaxed up to 6 Å on each side of the interface, and the same atoms of each slab alone, for up to three pairs of endings. The values are those of the pair with the highest work of separation less the cost of its two cuts, which is the potential's less what the bare slabs gain in DFT. Band edges are those of the unstrained bulk crystals in HSE06, plus any spin–orbit shift from r²SCAN in VASP, lined up by the atoms' potentials in each slab's middle, and followed to the interface along any field there.", "check_against_measurements": {"summary": "The valence offsets were compared with published measurements on 103 pairs, whatever face was measured, and the conduction offsets on 40, many of them derived from measured gaps. They were 0.91 and 0.93 eV off (root mean square). Half of the valence offsets were within 0.38 eV, but 19 missed by over 1 eV, and the worst by 3.9 eV. Sorted afterwards, those with a face that is said to be made neutral by a partly filled plane, or with a warning of a field, did no better than predicting no change, and those with a gap of over 6 eV were about 1.2 eV off. The work and the dipole are unchecked. About a fifth of the library was added after this comparison: most of its magnets, ordered alloys and semimetals, every crystal of over 24 atoms, and those with Pr, Nd or a noble gas.", "properties": {"valence offset": {"bar": "missed, with a mean error in a change of 0.92 eV, against a bar of 0.35 and 1.76 for predicting no change", "least_change_taken_as_resolved": "0.95 eV"}, "conduction offset": {"bar": "missed, with a mean error in a change of 0.70 eV, against a bar of 0.35 and 1.42 for predicting no change", "least_change_taken_as_resolved": "0.95 eV"}}}, "known_limit": "Our DFT code often warns that a k-mesh, which is shifted off Γ, lacks the crystal's symmetry. For 107 bulk crystals with that warning, the HSE06 gaps were within 0.1 eV of VASP's. Its effect on the slabs is untested.", "warnings": ["Nothing tests how far the two crystals would react in time, or whether this interface could be grown. Other faces, endings or oxygen contents can give very different values."], "substrate": {"formula": "PbO", "space_group": "Pbcm", "lattice_lengths_A": [5.915, 5.502, 4.724], "face": "(100)", "cells_in_the_ending": 1, "outer_planes_before_relaxing": "Pb₂, O₂ at 0.6 Å, O₂ at 2.2 Å, Pb₂ at 2.7 Å", "on_the_relaxed_bare_face": "each element's outermost atom lies at a depth of 0.0 Å for Pb and 0.6 Å for O", "hse06_gap_eV": 2.9, "r2scan_rvv10_gap_without_spin_orbit_coupling_eV": 2.45, "spin_orbit_coupling_included": true, "bare_ionisation_energy_eV": 5.45, "bare_electron_affinity_eV": 2.55}, "film": {"formula": "CdSe", "space_group": "F-43m", "lattice_lengths_A": [6.111, 6.111, 6.111], "face": "(110)", "cells_in_the_ending": 1, "outer_planes_before_relaxing": "CdSe, CdSe at 2.2 Å", "on_the_relaxed_bare_face": "each element's outermost atom lies at a depth of 0.0 Å for Se and 0.7 Å for Cd", "note": "The lattice lengths are the unstrained crystal's, and the bare levels the strained film's.", "hse06_gap_eV": 1.39, "r2scan_rvv10_gap_without_spin_orbit_coupling_eV": 1.01, "spin_orbit_coupling_included": true, "bare_ionisation_energy_eV": 6.15, "bare_electron_affinity_eV": 4.76}, "fit": "4 cells of CdSe(110) on 4 of PbO(100), with [1-1-2] along [01-1], in 104.0 Å² and 216 atoms; the film is strained by +1.7% and −3.2% in the plane and +0.8% along its normal", "values": {"valence_offset_eV": -0.46, "conduction_offset_eV": -1.97, "work_of_separation_J_per_m2": 0.25, "shortest_distance_across_A": 3.64, "interface_dipole_eV": 0.25, "alignment": "staggered (type II), with the lower conduction edge in CdSe and the higher valence edge in PbO"}, "standard_errors": {}, "definitions": {"valence_offset_eV": "The film's valence edge less the substrate's.", "conduction_offset_eV": "The film's conduction edge less the substrate's.", "work_of_separation_J_per_m2": "The energy to part the interface into two relaxed slabs, with the film still strained.", "shortest_distance_across_A": "The shortest distance between an atom of the substrate and one of the film.", "interface_dipole_eV": "How far joining raises the film's levels against the substrate's, from where a common vacuum level puts them."}, "search": ["the learned potential PET-MAD, with D3's dispersion, relaxed 32 placings, and has a work of separation of 0.31 J/m² for this one", "PbO ends, before relaxing and in one cell of its face, in Pb₂, O₂ at 0.6 Å, O₂ at 2.2 Å, Pb₂ at 2.7 Å", "CdSe ends, before relaxing and in one cell of its face, in CdSe, CdSe at 2.2 Å"], "other_endings": [], "bonding": "shortest distance across 3.64 Å (Se–Pb, the film's atom first); contacts within 1.17 times their covalent radii and 0.7 Å of both atoms' shortest: none", "structure": {"cell_A": [[4.724, 5.502, 0.0], [-9.448, 11.004, 0.0], [0.0, 0.0, 60.48]], "symbols": "Pb Pb O O O O Pb Pb Pb Pb O O O O Pb Pb Pb Pb O O O O Pb Pb Pb Pb O O O O Pb Pb Pb Pb O O O O Pb Pb Pb Pb O O O O Pb Pb Pb Pb O O O O Pb Pb Pb Pb O O O O Pb Pb Pb Pb O O O O Pb Pb Pb Pb O O O O Pb Pb Pb Pb O O O O Pb Pb Pb Pb O O O O Pb Pb Pb Pb O O O O Pb Pb Pb Pb O O O O Pb Pb Pb Pb O O O O Pb Pb Pb Pb O O O O Pb Pb Cd Se Cd Se Cd Se Cd Se Cd Se Cd Se Cd Se Cd Se Cd Se Cd Se Cd Se Cd Se Cd Se Cd Se Cd Se Cd Se Cd Se Cd Se Cd Se Cd Se Cd Se Cd Se Cd Se Cd Se Cd Se Cd Se Cd Se Cd Se Cd Se Cd Se Cd Se Cd Se Cd Se Cd Se Cd Se Cd Se Cd Se Cd Se Cd Se Cd Se Cd Se Cd Se Cd Se Cd Se", "substrate_atoms": 128, "positions_from_the_learned_potential_A": [[-1.17, 8.29, 7.34], [-3.53, 10.92, 7.34], [-1.17, 10.48, 7.9], [-3.53, 8.73, 7.9], [-3.53, 5.99, 9.49], [-1.17, 7.73, 9.5], [-3.53, 8.17, 10.06], [-1.17, 5.54, 10.06], [-1.18, 8.31, 13.27], [-3.54, 10.95, 13.27], [-1.18, 10.5, 13.84], [-3.54, 8.76, 13.84], [-3.54, 6.01, 15.43], [-1.18, 7.75, 15.43], [-3.54, 8.2, 16.0], [-1.18, 5.56, 16.0], [-1.18, 8.31, 19.18], [-3.54, 10.95, 19.18], [-1.18, 10.5, 19.75], [-3.54, 8.76, 19.75], [-3.54, 6.01, 21.35], [-1.18, 7.75, 21.35], [-3.54, 8.2, 21.92], [-1.18, 5.56, 21.92], [-1.21, 8.3, 25.13], [-3.56, 10.95, 25.15], [-1.2, 10.48, 25.72], [-3.56, 8.76, 25.67], [-3.55, 5.99, 27.28], [-1.19, 7.73, 27.27], [-3.54, 8.18, 27.85], [-1.21, 5.54, 27.85], [-5.89, 8.29, 7.34], [-8.25, 10.92, 7.34], [-5.89, 10.48, 7.9], [-3.53, 14.24, 7.9], [-3.53, 11.49, 9.49], [-5.89, 7.73, 9.5], [-3.53, 13.67, 10.06], [-1.17, 11.04, 10.06], [-5.9, 8.31, 13.27], [-8.27, 10.95, 13.27], [-5.9, 10.5, 13.84], [-3.54, 14.26, 13.84], [-3.54, 11.51, 15.43], [-5.9, 7.75, 15.43], [-3.54, 13.7, 16.0], [-1.18, 11.06, 16.0], [-5.9, 8.31, 19.18], [-8.27, 10.95, 19.18], [-5.9, 10.5, 19.75], [-3.54, 14.26, 19.75], [-3.54, 11.51, 21.35], [-5.9, 7.75, 21.35], [-3.54, 13.7, 21.92], [-1.18, 11.06, 21.92], [-5.92, 8.31, 25.15], [-8.29, 10.96, 25.13], [-5.92, 10.49, 25.7], [-3.56, 14.28, 25.69], [-3.57, 11.5, 27.29], [-5.9, 7.74, 27.3], [-3.56, 13.71, 27.86], [-1.21, 11.06, 27.88], [-5.89, 13.79, 7.34], [1.19, 5.42, 7.34], [3.56, 4.98, 7.9], [1.19, 3.23, 7.9], [-8.26, 11.49, 9.49], [-5.89, 13.23, 9.5], [1.2, 2.67, 10.06], [-5.89, 11.04, 10.06], [-5.9, 13.81, 13.27], [1.18, 5.44, 13.27], [3.54, 5.0, 13.84], [1.18, 3.25, 13.84], [-8.27, 11.51, 15.43], [-5.9, 13.25, 15.43], [1.18, 2.69, 16.0], [-5.9, 11.06, 16.0], [-5.9, 13.81, 19.18], [1.18, 5.44, 19.18], [3.54, 5.0, 19.75], [1.18, 3.25, 19.75], [-8.27, 11.51, 21.35], [-5.9, 13.25, 21.35], [1.18, 2.69, 21.92], [-5.9, 11.06, 21.92], [-5.93, 13.82, 25.14], [1.16, 5.46, 25.14], [3.54, 5.01, 25.67], [1.17, 3.29, 25.71], [-8.29, 11.54, 27.28], [-5.91, 13.27, 27.29], [1.14, 2.71, 27.88], [-5.93, 11.09, 27.86], [-1.17, 2.79, 7.34], [-3.53, 5.42, 7.34], [-1.17, 4.98, 7.9], [1.19, 8.73, 7.9], [1.19, 5.99, 9.49], [-1.17, 2.22, 9.5], [1.2, 8.17, 10.06], [3.56, 5.54, 10.06], [-1.18, 2.81, 13.27], [-3.54, 5.44, 13.27], [-1.18, 5.0, 13.84], [1.18, 8.76, 13.84], [1.18, 6.01, 15.43], [-1.18, 2.25, 15.43], [1.18, 8.2, 16.0], [3.54, 5.56, 16.0], [-1.18, 2.81, 19.18], [-3.54, 5.44, 19.18], [-1.18, 5.0, 19.75], [1.18, 8.76, 19.75], [1.18, 6.01, 21.35], [-1.18, 2.25, 21.35], [1.18, 8.2, 21.92], [3.54, 5.56, 21.92], [-1.19, 2.82, 25.13], [-3.57, 5.44, 25.13], [-1.2, 5.0, 25.66], [1.17, 8.76, 25.68], [1.18, 6.03, 27.29], [-1.21, 2.27, 27.28], [1.15, 8.21, 27.84], [3.52, 5.57, 27.85], [-5.93, 11.89, 52.4], [-5.34, 14.3, 53.14], [-4.04, 14.59, 50.9], [-1.96, 12.94, 50.72], [-6.36, 11.83, 48.55], [-5.47, 14.31, 48.64], [-4.04, 14.58, 46.43], [-1.97, 12.93, 46.43], [-6.41, 11.83, 44.25], [-5.51, 14.3, 44.25], [-4.04, 14.58, 42.07], [-1.97, 12.93, 42.07], [-6.41, 11.83, 39.89], [-5.51, 14.3, 39.89], [-4.04, 14.58, 37.72], [-1.97, 12.93, 37.72], [-6.36, 11.82, 35.61], [-5.49, 14.3, 35.51], [-4.07, 14.58, 33.27], [-1.96, 12.98, 33.44], [-5.95, 11.88, 31.77], [-5.41, 14.29, 31.03], [2.34, 5.02, 52.4], [2.92, 7.42, 53.14], [-0.49, 2.21, 50.9], [-7.86, 11.56, 50.72], [1.91, 4.95, 48.55], [2.8, 7.43, 48.64], [-0.5, 2.2, 46.43], [-7.88, 11.55, 46.43], [1.86, 4.95, 44.25], [2.75, 7.42, 44.25], [-0.5, 2.2, 42.07], [-7.88, 11.55, 42.07], [1.86, 4.95, 39.89], [2.75, 7.42, 39.89], [-0.5, 2.2, 37.72], [-7.88, 11.55, 37.72], [1.9, 4.95, 35.6], [2.79, 7.43, 35.5], [-0.47, 2.22, 33.29], [-7.87, 11.54, 33.44], [2.3, 5.04, 31.74], [2.96, 7.44, 31.02], [1.16, 9.14, 52.4], [-2.98, 6.05, 53.14], [-1.67, 6.34, 50.9], [0.4, 4.68, 50.72], [0.73, 9.07, 48.55], [-3.11, 6.05, 48.64], [-1.68, 6.32, 46.43], [0.39, 4.67, 46.43], [0.68, 9.07, 44.25], [-3.15, 6.05, 44.25], [-1.68, 6.32, 42.07], [0.39, 4.67, 42.07], [0.68, 9.07, 39.89], [-3.15, 6.05, 39.89], [-1.68, 6.32, 37.72], [0.39, 4.67, 37.72], [0.73, 9.08, 35.6], [-3.11, 6.06, 35.49], [-1.69, 6.37, 33.26], [0.38, 4.7, 33.42], [1.16, 9.17, 31.65], [-3.02, 6.11, 31.0], [-4.75, 7.77, 52.4], [-4.16, 10.17, 53.14], [-2.86, 10.47, 50.9], [-0.78, 8.81, 50.72], [-5.18, 7.7, 48.55], [-4.29, 10.18, 48.64], [-2.86, 10.45, 46.43], [-0.79, 8.8, 46.43], [-5.22, 7.7, 44.25], [-4.33, 10.17, 44.25], [-2.86, 10.45, 42.07], [-0.79, 8.8, 42.07], [-5.22, 7.7, 39.89], [-4.33, 10.17, 39.89], [-2.86, 10.45, 37.72], [-0.79, 8.8, 37.72], [-5.17, 7.71, 35.62], [-4.28, 10.19, 35.5], [-2.79, 10.48, 33.31], [-0.73, 8.81, 33.39], [-4.77, 7.84, 31.76], [-4.11, 10.24, 31.06]], "relaxed_positions_A": [[-1.17, 8.29, 7.34], [-3.53, 10.92, 7.34], [-1.17, 10.48, 7.9], [-3.53, 8.73, 7.9], [-3.53, 5.99, 9.49], [-1.17, 7.73, 9.5], [-3.53, 8.17, 10.06], [-1.17, 5.54, 10.06], [-1.18, 8.31, 13.27], [-3.54, 10.95, 13.27], [-1.18, 10.5, 13.84], [-3.54, 8.76, 13.84], [-3.54, 6.01, 15.43], [-1.18, 7.75, 15.43], [-3.54, 8.2, 16.0], [-1.18, 5.56, 16.0], [-1.18, 8.31, 19.18], [-3.54, 10.95, 19.18], [-1.18, 10.5, 19.75], [-3.54, 8.76, 19.75], [-3.54, 6.01, 21.35], [-1.18, 7.75, 21.35], [-3.54, 8.2, 21.92], [-1.18, 5.56, 21.92], [-1.2, 8.32, 25.13], [-3.56, 10.94, 25.16], [-1.21, 10.49, 25.75], [-3.56, 8.75, 25.7], [-3.55, 5.98, 27.29], [-1.2, 7.73, 27.28], [-3.54, 8.18, 27.85], [-1.2, 5.54, 27.86], [-5.89, 8.29, 7.34], [-8.25, 10.92, 7.34], [-5.89, 10.48, 7.9], [-3.53, 14.24, 7.9], [-3.53, 11.49, 9.49], [-5.89, 7.73, 9.5], [-3.53, 13.67, 10.06], [-1.17, 11.04, 10.06], [-5.9, 8.31, 13.27], [-8.27, 10.95, 13.27], [-5.9, 10.5, 13.84], [-3.54, 14.26, 13.84], [-3.54, 11.51, 15.43], [-5.9, 7.75, 15.43], [-3.54, 13.7, 16.0], [-1.18, 11.06, 16.0], [-5.9, 8.31, 19.18], [-8.27, 10.95, 19.18], [-5.9, 10.5, 19.75], [-3.54, 14.26, 19.75], [-3.54, 11.51, 21.35], [-5.9, 7.75, 21.35], [-3.54, 13.7, 21.92], [-1.18, 11.06, 21.92], [-5.92, 8.32, 25.15], [-8.28, 10.95, 25.14], [-5.92, 10.5, 25.74], [-3.56, 14.28, 25.72], [-3.57, 11.5, 27.31], [-5.91, 7.74, 27.3], [-3.55, 13.7, 27.87], [-1.2, 11.07, 27.89], [-5.89, 13.79, 7.34], [1.19, 5.42, 7.34], [3.56, 4.98, 7.9], [1.19, 3.23, 7.9], [-8.26, 11.49, 9.49], [-5.89, 13.23, 9.5], [1.2, 2.67, 10.06], [-5.89, 11.04, 10.06], [-5.9, 13.81, 13.27], [1.18, 5.44, 13.27], [3.54, 5.0, 13.84], [1.18, 3.25, 13.84], [-8.27, 11.51, 15.43], [-5.9, 13.25, 15.43], [1.18, 2.69, 16.0], [-5.9, 11.06, 16.0], [-5.9, 13.81, 19.18], [1.18, 5.44, 19.18], [3.54, 5.0, 19.75], [1.18, 3.25, 19.75], [-8.27, 11.51, 21.35], [-5.9, 13.25, 21.35], [1.18, 2.69, 21.92], [-5.9, 11.06, 21.92], [-5.92, 13.84, 25.15], [1.17, 5.46, 25.14], [3.53, 5.02, 25.68], [1.16, 3.29, 25.74], [-8.29, 11.54, 27.28], [-5.92, 13.28, 27.3], [1.15, 2.71, 27.89], [-5.93, 11.1, 27.87], [-1.17, 2.79, 7.34], [-3.53, 5.42, 7.34], [-1.17, 4.98, 7.9], [1.19, 8.73, 7.9], [1.19, 5.99, 9.49], [-1.17, 2.22, 9.5], [1.2, 8.17, 10.06], [3.56, 5.54, 10.06], [-1.18, 2.81, 13.27], [-3.54, 5.44, 13.27], [-1.18, 5.0, 13.84], [1.18, 8.76, 13.84], [1.18, 6.01, 15.43], [-1.18, 2.25, 15.43], [1.18, 8.2, 16.0], [3.54, 5.56, 16.0], [-1.18, 2.81, 19.18], [-3.54, 5.44, 19.18], [-1.18, 5.0, 19.75], [1.18, 8.76, 19.75], [1.18, 6.01, 21.35], [-1.18, 2.25, 21.35], [1.18, 8.2, 21.92], [3.54, 5.56, 21.92], [-1.19, 2.83, 25.14], [-3.56, 5.44, 25.14], [-1.21, 5.01, 25.69], [1.17, 8.75, 25.71], [1.17, 6.03, 27.29], [-1.21, 2.28, 27.29], [1.15, 8.2, 27.85], [3.53, 5.58, 27.85], [-5.9, 11.91, 52.38], [-5.32, 14.32, 53.12], [-4.01, 14.61, 50.87], [-1.94, 12.95, 50.69], [-6.34, 11.84, 48.53], [-5.45, 14.32, 48.62], [-4.02, 14.59, 46.4], [-1.95, 12.94, 46.4], [-6.38, 11.84, 44.23], [-5.49, 14.32, 44.23], [-4.02, 14.59, 42.05], [-1.95, 12.94, 42.05], [-6.38, 11.84, 39.87], [-5.49, 14.32, 39.87], [-4.02, 14.59, 37.69], [-1.95, 12.94, 37.69], [-6.35, 11.82, 35.56], [-5.47, 14.31, 35.5], [-4.07, 14.58, 33.24], [-1.96, 12.96, 33.41], [-5.97, 11.87, 31.67], [-5.39, 14.3, 31.0], [2.36, 5.03, 52.38], [2.95, 7.44, 53.12], [-0.47, 2.23, 50.87], [-7.84, 11.58, 50.69], [1.93, 4.97, 48.53], [2.82, 7.45, 48.62], [-0.48, 2.21, 46.4], [-7.85, 11.57, 46.4], [1.88, 4.97, 44.23], [2.78, 7.44, 44.23], [-0.48, 2.21, 42.05], [-7.85, 11.57, 42.05], [1.88, 4.97, 39.87], [2.78, 7.44, 39.87], [-0.48, 2.21, 37.69], [-7.85, 11.57, 37.69], [1.91, 4.96, 35.55], [2.81, 7.43, 35.5], [-0.48, 2.2, 33.27], [-7.86, 11.54, 33.4], [2.26, 5.02, 31.65], [2.98, 7.42, 31.0], [1.18, 9.16, 52.38], [-2.96, 6.07, 53.12], [-1.65, 6.36, 50.87], [0.43, 4.7, 50.69], [0.75, 9.09, 48.53], [-3.08, 6.07, 48.62], [-1.66, 6.34, 46.4], [0.41, 4.69, 46.4], [0.7, 9.09, 44.23], [-3.13, 6.07, 44.23], [-1.66, 6.34, 42.05], [0.41, 4.69, 42.05], [0.7, 9.09, 39.87], [-3.13, 6.07, 39.87], [-1.66, 6.34, 37.69], [0.41, 4.69, 37.69], [0.73, 9.08, 35.54], [-3.09, 6.07, 35.48], [-1.69, 6.36, 33.22], [0.38, 4.69, 33.39], [1.14, 9.15, 31.51], [-3.01, 6.11, 30.97], [-4.72, 7.78, 52.38], [-4.14, 10.19, 53.12], [-2.83, 10.49, 50.87], [-0.75, 8.83, 50.69], [-5.15, 7.72, 48.53], [-4.26, 10.2, 48.62], [-2.84, 10.47, 46.4], [-0.77, 8.82, 46.4], [-5.2, 7.72, 44.23], [-4.31, 10.19, 44.23], [-2.84, 10.47, 42.05], [-0.77, 8.82, 42.05], [-5.2, 7.72, 39.87], [-4.31, 10.19, 39.87], [-2.84, 10.47, 37.69], [-0.77, 8.82, 37.69], [-5.16, 7.72, 35.57], [-4.26, 10.19, 35.49], [-2.79, 10.46, 33.27], [-0.71, 8.81, 33.33], [-4.8, 7.82, 31.69], [-4.1, 10.22, 31.03]], "largest_force_eV_per_A": 0.014}, "run_times": ["structure search with the learned potential PET-MAD and D3 (216 atoms): 650 s on 16 vCPUs (AMD EPYC).", "r²SCAN+rVV10 potentials and edges of a bulk crystal in our DFT code, 2 runs (2 to 8 atoms): 3 to 6 s each on 16 vCPUs (AMD EPYC, Intel Xeon).", "HSE06 band edges of a bulk crystal in our DFT code, 2 runs (2 to 8 atoms): 5 to 11 s each on 16 vCPUs (AMD EPYC, Intel Xeon).", "r²SCAN+rVV10 relaxation of a slab in our DFT code, 3 runs (88 to 216 atoms): 58 to 808 s each on 16 vCPUs (AMD EPYC).", "r²SCAN+rVV10 single point of a slab in our DFT code (216 atoms): 295 s on 60 vCPUs (Intel Xeon).", "r²SCAN+rVV10 single point of a slab in our DFT code, 2 runs (88 to 128 atoms): 158 to 253 s each on 16 vCPUs (Intel Xeon)."]}